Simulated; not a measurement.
{"material": "P-3m1 TiS₂(0001) on F-43m TbNiSb(110)", "family": "junctions of semiconductors and insulators", "design": {"substrate": "TbNiSb", "film": "TiS2", "fit": 1}, "method": "One abrupt interface between two stoichiometric slabs in vacuum, at 0 K, with the film strained to the substrate. Indices are on the axes of each space group's standard setting. Each crystal was relaxed beforehand in r²SCAN+rVV10 in VASP. The learned potential PET-MAD ranked its faces and endings, and with D3 chose the arrangement, and but for magnetic metals and some other magnets set the film's thinning and inner displacements and each slab's far face, which DFT holds as they are. r²SCAN+rVV10 in our DFT code (PAW, 480 eV, dipole correction) relaxed up to 6 Å on each side of the interface, and the same atoms of each slab alone, for up to three pairs of endings. The values are those of the pair with the highest work of separation less the cost of its two cuts, which is the potential's less what the bare slabs gain in DFT. Band edges are those of the unstrained bulk crystals in HSE06, plus any spin–orbit shift from r²SCAN in VASP, lined up by the atoms' potentials in each slab's middle, and followed to the interface along any field there.", "check_against_measurements": {"summary": "The valence offsets were compared with published measurements on 103 pairs, whatever face was measured, and the conduction offsets on 40, many of them derived from measured gaps. They were 0.91 and 0.93 eV off (root mean square). Half of the valence offsets were within 0.38 eV, but 19 missed by over 1 eV, and the worst by 3.9 eV. Sorted afterwards, those with a face that is said to be made neutral by a partly filled plane, or with a warning of a field, did no better than predicting no change, and those with a gap of over 6 eV were about 1.2 eV off. The work and the dipole are unchecked. About a fifth of the library was added after this comparison: most of its magnets, ordered alloys and semimetals, every crystal of over 24 atoms, and those with Pr, Nd or a noble gas.", "properties": {"valence offset": {"bar": "missed, with a mean error in a change of 0.92 eV, against a bar of 0.35 and 1.76 for predicting no change", "least_change_taken_as_resolved": "0.95 eV"}, "conduction offset": {"bar": "missed, with a mean error in a change of 0.70 eV, against a bar of 0.35 and 1.42 for predicting no change", "least_change_taken_as_resolved": "0.95 eV"}}}, "known_limit": "Where our DFT code holds a lanthanide's 4f shell in the core, it uses pslibrary's PAW files with an added f projector. That projector was set by agreement with VASP, so a repeat in VASP isn't wholly independent.", "warnings": ["The 4f electrons of Tb are held in the core, as for a trivalent atom, by pslibrary's PAW files with an added f projector that was set by agreement with VASP.", "Nothing tests how far the two crystals would react in time, or whether this interface could be grown. Other faces, endings or oxygen contents can give very different values."], "caution": "Some of these results are doubtful; see the notes after them.", "substrate": {"formula": "TbNiSb", "space_group": "F-43m", "lattice_lengths_A": [6.316, 6.316, 6.316], "face": "(110)", "cells_in_the_ending": 1, "outer_planes_before_relaxing": "TbNiSb, TbNiSb at 2.2 Å", "on_the_relaxed_bare_face": "each element's outermost atom lies at a depth of 0.0 Å for Sb, 0.1 Å for Tb and 0.3 Å for Ni", "hse06_gap_eV": 0.45, "r2scan_rvv10_gap_without_spin_orbit_coupling_eV": 0.43, "spin_orbit_coupling_included": true, "bare_ionisation_energy_eV": 3.85, "bare_electron_affinity_eV": 3.41}, "film": {"formula": "TiS2", "space_group": "P-3m1", "lattice_lengths_A": [3.412, 3.412, 5.724], "face": "(0001)", "cells_in_the_ending": 1, "outer_planes_before_relaxing": "S, Ti at 1.4 Å, S at 2.8 Å", "on_the_relaxed_bare_face": "each element's outermost atom lies at a depth of 0.0 Å for S and 1.4 Å for Ti", "note": "The lattice lengths are the unstrained crystal's, and the bare levels the strained film's.", "hse06_gap_eV": 0.61, "r2scan_rvv10_gap_without_spin_orbit_coupling_eV": 0.12, "spin_orbit_coupling_included": false, "bare_ionisation_energy_eV": 6.31, "bare_electron_affinity_eV": 5.69}, "fit": "11 cells of TiS₂(0001) on 4 of TbNiSb(110), with [5-4-10] along [1-10], in 112.8 Å² and 252 atoms; the film is strained by +4.2% and −2.3% in the plane and −0.5% along its normal", "values": {"valence_offset_eV": -0.15, "conduction_offset_eV": 0.01, "work_of_separation_J_per_m2": 1.31, "shortest_distance_across_A": 2.27, "interface_dipole_eV": 2.3, "alignment": "between types I and II, as the two conduction edges are nearly level"}, "standard_errors": {}, "definitions": {"valence_offset_eV": "The film's valence edge less the substrate's.", "conduction_offset_eV": "The film's conduction edge less the substrate's.", "work_of_separation_J_per_m2": "The energy to part the interface into two relaxed slabs, with the film still strained.", "shortest_distance_across_A": "The shortest distance between an atom of the substrate and one of the film.", "interface_dipole_eV": "How far joining raises the film's levels against the substrate's, from where a common vacuum level puts them."}, "search": ["the learned potential PET-MAD, with D3's dispersion, relaxed 32 placings, and has a work of separation of 1.48 J/m² for this one", "TbNiSb ends, before relaxing and in one cell of its face, in TbNiSb, TbNiSb at 2.2 Å", "TiS₂ ends, before relaxing and in one cell of its face, in S, Ti at 1.4 Å, S at 2.8 Å", "the potential has no spin, and was given Y in place of Tb"], "other_endings": [], "bonding": "shortest distance across 2.27 Å (S–Ni, the film's atom first); contacts within 1.17 times their covalent radii and 0.7 Å of both atoms' shortest: S–Ni 2.7 per nm² at 2.27–2.45 Å, S–Tb 7.1 per nm² at 2.63–2.91 Å, S–Sb 1.8 per nm² at 2.77–2.85 Å", "structure": {"cell_A": [[8.932, 0.0, 0.0], [0.0, 12.632, 0.0], [0.0, 0.0, 56.0]], "symbols": "Tb Ni Sb Tb Ni Sb Tb Ni Sb Tb Ni Sb Tb Ni Sb Tb Ni Sb Tb Ni Sb Tb Ni Sb Tb Ni Sb Tb Ni Sb Tb Ni Sb Tb Ni Sb Tb Ni Sb Tb Ni Sb Tb Ni Sb Tb Ni Sb Tb Ni Sb Tb Ni Sb Tb Ni Sb Tb Ni Sb Tb Ni Sb Tb Ni Sb Tb Ni Sb Tb Ni Sb Tb Ni Sb Tb Ni Sb Tb Ni Sb Tb Ni Sb Tb Ni Sb Tb Ni Sb Tb Ni Sb Tb Ni Sb Tb Ni Sb Tb Ni Sb Tb Ni Sb Tb Ni Sb Tb Ni Sb Tb Ni Sb Tb Ni Sb Tb Ni Sb S Ti S S Ti S S Ti S S Ti S S Ti S S Ti S S Ti S S Ti S S Ti S S Ti S S Ti S S Ti S S Ti S S Ti S S Ti S S Ti S S Ti S S Ti S S Ti S S Ti S S Ti S S Ti S S Ti S S Ti S S Ti S S Ti S S Ti S S Ti S S Ti S S Ti S S Ti S S Ti S S Ti S S Ti S S Ti S S Ti S S Ti S S Ti S S Ti S S Ti S S Ti S S Ti S S Ti S S Ti S", "substrate_atoms": 120, "positions_from_the_learned_potential_A": [[2.23, 3.2, 6.82], [8.93, 1.51, 7.01], [2.23, 0.06, 6.76], [0.0, 12.63, 9.07], [2.23, 4.71, 9.06], [8.93, 3.17, 9.04], [2.23, 3.16, 11.29], [0.0, 1.58, 11.29], [2.23, 0.0, 11.29], [0.0, 0.0, 13.53], [2.23, 4.74, 13.53], [0.0, 3.16, 13.53], [2.23, 3.16, 15.76], [0.0, 1.58, 15.76], [2.23, 0.0, 15.76], [0.0, 0.0, 17.99], [2.23, 4.74, 17.99], [0.0, 3.16, 17.99], [2.23, 3.16, 20.22], [0.0, 1.58, 20.22], [2.23, 0.0, 20.22], [0.01, 12.63, 22.49], [2.22, 4.75, 22.42], [8.93, 3.14, 22.45], [2.26, 3.2, 24.63], [0.01, 1.6, 24.76], [2.25, 0.04, 24.76], [0.15, 0.13, 27.23], [2.06, 4.87, 26.88], [8.93, 3.38, 26.65], [2.23, 9.52, 6.82], [8.93, 7.83, 7.01], [2.23, 6.38, 6.76], [0.0, 6.31, 9.07], [2.23, 11.03, 9.06], [8.93, 9.49, 9.04], [2.23, 9.47, 11.29], [0.0, 7.89, 11.29], [2.23, 6.32, 11.29], [0.0, 6.32, 13.53], [2.23, 11.05, 13.53], [0.0, 9.47, 13.53], [2.23, 9.47, 15.76], [0.0, 7.89, 15.76], [2.23, 6.32, 15.76], [0.0, 6.32, 17.99], [2.23, 11.05, 17.99], [0.0, 9.47, 17.99], [2.23, 9.47, 20.22], [0.0, 7.89, 20.22], [2.23, 6.32, 20.22], [8.92, 6.3, 22.45], [2.24, 11.08, 22.42], [0.01, 9.46, 22.42], [2.26, 9.5, 24.6], [8.93, 7.88, 24.66], [2.16, 6.36, 24.74], [8.75, 6.57, 27.23], [2.3, 11.08, 26.85], [0.06, 9.63, 26.66], [6.7, 3.2, 6.82], [4.46, 1.51, 7.01], [6.7, 0.06, 6.76], [4.47, 12.63, 9.07], [6.7, 4.71, 9.06], [4.46, 3.17, 9.04], [6.7, 3.16, 11.29], [4.47, 1.58, 11.29], [6.7, 0.0, 11.29], [4.47, 0.0, 13.53], [6.7, 4.74, 13.53], [4.47, 3.16, 13.53], [6.7, 3.16, 15.76], [4.47, 1.58, 15.76], [6.7, 0.0, 15.76], [4.47, 0.0, 17.99], [6.7, 4.74, 17.99], [4.47, 3.16, 17.99], [6.7, 3.16, 20.22], [4.47, 1.58, 20.22], [6.7, 0.0, 20.22], [4.48, 12.63, 22.49], [6.69, 4.74, 22.43], [4.46, 3.14, 22.42], [6.66, 3.16, 24.64], [4.47, 1.55, 24.73], [6.74, 0.05, 24.79], [4.57, 0.13, 27.19], [6.69, 4.65, 26.97], [4.4, 3.32, 26.75], [6.7, 9.52, 6.82], [4.46, 7.83, 7.01], [6.7, 6.38, 6.76], [4.47, 6.31, 9.07], [6.7, 11.03, 9.06], [4.46, 9.49, 9.04], [6.7, 9.47, 11.29], [4.47, 7.89, 11.29], [6.7, 6.32, 11.29], [4.47, 6.32, 13.53], [6.7, 11.05, 13.53], [4.47, 9.47, 13.53], [6.7, 9.47, 15.76], [4.47, 7.89, 15.76], [6.7, 6.32, 15.76], [4.47, 6.32, 17.99], [6.7, 11.05, 17.99], [4.47, 9.47, 17.99], [6.7, 9.47, 20.22], [4.47, 7.89, 20.22], [6.7, 6.32, 20.22], [4.46, 6.3, 22.46], [6.71, 11.08, 22.42], [4.47, 9.46, 22.41], [6.7, 9.48, 24.6], [4.47, 7.88, 24.62], [6.71, 6.32, 24.74], [4.42, 6.42, 26.94], [6.77, 10.96, 26.7], [4.49, 9.56, 26.72], [1.26, 10.95, 49.24], [0.75, 0.24, 47.84], [2.66, 12.49, 46.45], [1.36, 10.96, 43.55], [0.84, 0.25, 42.16], [2.75, 12.5, 40.77], [1.36, 10.96, 37.86], [0.84, 0.25, 36.47], [2.75, 12.5, 35.07], [1.39, 11.01, 32.14], [0.8, 0.18, 30.68], [2.51, 12.19, 28.86], [3.7, 8.65, 49.24], [3.18, 10.58, 47.84], [5.09, 10.19, 46.45], [3.79, 8.67, 43.55], [3.27, 10.58, 42.16], [5.18, 10.21, 40.77], [3.79, 8.67, 37.86], [3.27, 10.58, 36.47], [5.18, 10.21, 35.07], [3.85, 8.67, 32.23], [3.27, 10.45, 30.79], [5.24, 10.22, 29.48], [6.95, 9.8, 49.24], [6.43, 11.73, 47.84], [8.34, 11.34, 46.45], [7.04, 9.81, 43.55], [6.52, 11.73, 42.16], [8.43, 11.35, 40.77], [7.04, 9.81, 37.86], [6.52, 11.73, 36.47], [8.43, 11.35, 35.07], [7.15, 9.86, 32.27], [6.49, 11.74, 30.92], [8.33, 11.28, 29.39], [2.89, 5.21, 49.24], [2.37, 7.14, 47.84], [4.28, 6.75, 46.45], [2.98, 5.22, 43.55], [2.46, 7.14, 42.16], [4.37, 6.76, 40.77], [2.98, 5.22, 37.86], [2.46, 7.14, 36.47], [4.37, 6.76, 35.07], [3.03, 5.21, 32.16], [2.53, 7.16, 30.83], [4.52, 6.88, 29.51], [6.13, 6.36, 49.24], [5.62, 8.28, 47.84], [7.53, 7.9, 46.45], [6.23, 6.37, 43.55], [5.71, 8.29, 42.16], [7.62, 7.91, 40.77], [6.23, 6.37, 37.86], [5.71, 8.29, 36.47], [7.62, 7.91, 35.07], [6.38, 6.37, 32.2], [5.86, 8.39, 30.94], [7.68, 7.95, 29.37], [0.45, 7.5, 49.24], [8.87, 9.43, 47.84], [1.85, 9.04, 46.45], [0.54, 7.52, 43.55], [0.03, 9.44, 42.16], [1.94, 9.06, 40.77], [0.54, 7.52, 37.86], [0.03, 9.44, 36.47], [1.94, 9.06, 35.07], [0.6, 7.46, 32.17], [0.15, 9.39, 30.86], [1.97, 8.98, 29.38], [2.07, 1.76, 49.24], [1.56, 3.69, 47.84], [3.47, 3.3, 46.45], [2.17, 1.78, 43.55], [1.65, 3.69, 42.16], [3.56, 3.32, 40.77], [2.17, 1.78, 37.86], [1.65, 3.69, 36.47], [3.56, 3.32, 35.07], [2.22, 1.71, 32.0], [1.83, 3.69, 30.74], [3.77, 3.3, 29.46], [5.32, 2.91, 49.24], [4.81, 4.84, 47.84], [6.72, 4.45, 46.45], [5.42, 2.92, 43.55], [4.9, 4.84, 42.16], [6.81, 4.46, 40.77], [5.42, 2.92, 37.86], [4.9, 4.84, 36.47], [6.81, 4.46, 35.07], [5.62, 3.01, 32.25], [5.01, 4.88, 30.84], [6.88, 4.6, 29.2], [8.57, 4.06, 49.24], [8.05, 5.99, 47.84], [1.03, 5.6, 46.45], [8.66, 4.07, 43.55], [8.15, 5.99, 42.16], [1.12, 5.61, 40.77], [8.66, 4.07, 37.86], [8.15, 5.99, 36.47], [1.12, 5.61, 35.07], [8.79, 4.08, 32.07], [8.18, 5.99, 30.74], [1.45, 5.56, 29.11], [4.51, 12.1, 49.24], [3.99, 1.39, 47.84], [5.91, 1.01, 46.45], [4.6, 12.11, 43.55], [4.09, 1.4, 42.16], [6.0, 1.02, 40.77], [4.6, 12.11, 37.86], [4.09, 1.4, 36.47], [6.0, 1.02, 35.07], [4.53, 12.14, 32.12], [4.35, 1.62, 30.98], [6.03, 1.02, 29.34], [7.76, 0.61, 49.24], [7.24, 2.54, 47.84], [0.22, 2.15, 46.45], [7.85, 0.63, 43.55], [7.33, 2.55, 42.16], [0.31, 2.17, 40.77], [7.85, 0.63, 37.86], [7.33, 2.55, 36.47], [0.31, 2.17, 35.07], [7.93, 0.69, 32.09], [7.49, 2.66, 30.7], [0.36, 2.19, 29.22]], "relaxed_positions_A": [[2.23, 3.2, 6.82], [8.93, 1.51, 7.01], [2.23, 0.06, 6.76], [0.0, 12.63, 9.07], [2.23, 4.71, 9.06], [8.93, 3.17, 9.04], [2.23, 3.16, 11.29], [0.0, 1.58, 11.29], [2.23, 0.0, 11.29], [0.0, 0.0, 13.53], [2.23, 4.74, 13.53], [0.0, 3.16, 13.53], [2.23, 3.16, 15.76], [0.0, 1.58, 15.76], [2.23, 0.0, 15.76], [0.0, 0.0, 17.99], [2.23, 4.74, 17.99], [0.0, 3.16, 17.99], [2.23, 3.16, 20.22], [0.0, 1.58, 20.22], [2.23, 0.0, 20.22], [0.01, 12.64, 22.49], [2.22, 4.74, 22.43], [8.93, 3.15, 22.44], [2.24, 3.16, 24.64], [0.01, 1.6, 24.75], [2.26, 0.01, 24.75], [0.16, 0.12, 27.25], [2.05, 4.84, 26.87], [8.92, 3.39, 26.65], [2.23, 9.52, 6.82], [8.93, 7.83, 7.01], [2.23, 6.38, 6.76], [0.0, 6.31, 9.07], [2.23, 11.03, 9.06], [8.93, 9.49, 9.04], [2.23, 9.47, 11.29], [0.0, 7.89, 11.29], [2.23, 6.32, 11.29], [0.0, 6.32, 13.53], [2.23, 11.05, 13.53], [0.0, 9.47, 13.53], [2.23, 9.47, 15.76], [0.0, 7.89, 15.76], [2.23, 6.32, 15.76], [0.0, 6.32, 17.99], [2.23, 11.05, 17.99], [0.0, 9.47, 17.99], [2.23, 9.47, 20.22], [0.0, 7.89, 20.22], [2.23, 6.32, 20.22], [8.92, 6.31, 22.46], [2.24, 11.08, 22.43], [0.01, 9.48, 22.42], [2.26, 9.46, 24.59], [8.93, 7.88, 24.69], [2.14, 6.34, 24.74], [8.69, 6.52, 27.25], [2.29, 11.07, 26.85], [0.06, 9.66, 26.66], [6.7, 3.2, 6.82], [4.46, 1.51, 7.01], [6.7, 0.06, 6.76], [4.47, 12.63, 9.07], [6.7, 4.71, 9.06], [4.46, 3.17, 9.04], [6.7, 3.16, 11.29], [4.47, 1.58, 11.29], [6.7, 0.0, 11.29], [4.47, 0.0, 13.53], [6.7, 4.74, 13.53], [4.47, 3.16, 13.53], [6.7, 3.16, 15.76], [4.47, 1.58, 15.76], [6.7, 0.0, 15.76], [4.47, 0.0, 17.99], [6.7, 4.74, 17.99], [4.47, 3.16, 17.99], [6.7, 3.16, 20.22], [4.47, 1.58, 20.22], [6.7, 0.0, 20.22], [4.48, 12.63, 22.49], [6.69, 4.74, 22.45], [4.46, 3.15, 22.43], [6.66, 3.13, 24.64], [4.46, 1.53, 24.74], [6.74, 0.03, 24.79], [4.58, 0.11, 27.21], [6.67, 4.65, 26.94], [4.39, 3.32, 26.75], [6.7, 9.52, 6.82], [4.46, 7.83, 7.01], [6.7, 6.38, 6.76], [4.47, 6.31, 9.07], [6.7, 11.03, 9.06], [4.46, 9.49, 9.04], [6.7, 9.47, 11.29], [4.47, 7.89, 11.29], [6.7, 6.32, 11.29], [4.47, 6.32, 13.53], [6.7, 11.05, 13.53], [4.47, 9.47, 13.53], [6.7, 9.47, 15.76], [4.47, 7.89, 15.76], [6.7, 6.32, 15.76], [4.47, 6.32, 17.99], [6.7, 11.05, 17.99], [4.47, 9.47, 17.99], [6.7, 9.47, 20.22], [4.47, 7.89, 20.22], [6.7, 6.32, 20.22], [4.45, 6.3, 22.47], [6.71, 11.08, 22.43], [4.47, 9.47, 22.4], [6.7, 9.46, 24.6], [4.47, 7.87, 24.64], [6.7, 6.31, 24.74], [4.4, 6.4, 26.93], [6.78, 10.96, 26.7], [4.49, 9.6, 26.7], [1.26, 10.96, 49.27], [0.75, 0.26, 47.87], [2.66, 12.5, 46.48], [1.36, 10.98, 43.58], [0.84, 0.26, 42.19], [2.75, 12.51, 40.8], [1.36, 10.98, 37.89], [0.84, 0.26, 36.5], [2.75, 12.51, 35.1], [1.4, 11.03, 32.18], [0.8, 0.22, 30.71], [2.52, 12.2, 28.88], [3.7, 8.67, 49.27], [3.18, 10.59, 47.87], [5.09, 10.2, 46.48], [3.79, 8.68, 43.58], [3.27, 10.6, 42.19], [5.18, 10.22, 40.8], [3.79, 8.68, 37.89], [3.27, 10.6, 36.5], [5.18, 10.22, 35.1], [3.85, 8.67, 32.27], [3.29, 10.48, 30.83], [5.23, 10.22, 29.5], [6.95, 9.81, 49.27], [6.43, 11.74, 47.87], [8.34, 11.35, 46.48], [7.04, 9.83, 43.58], [6.52, 11.75, 42.19], [8.43, 11.37, 40.8], [7.04, 9.83, 37.89], [6.52, 11.75, 36.5], [8.43, 11.37, 35.1], [7.15, 9.87, 32.28], [6.48, 11.72, 30.93], [8.35, 11.3, 29.43], [2.89, 5.22, 49.27], [2.37, 7.15, 47.87], [4.28, 6.76, 46.48], [2.98, 5.23, 43.58], [2.46, 7.15, 42.19], [4.37, 6.77, 40.8], [2.98, 5.23, 37.89], [2.46, 7.15, 36.5], [4.37, 6.77, 35.1], [3.05, 5.23, 32.19], [2.56, 7.17, 30.87], [4.53, 6.9, 29.5], [6.13, 6.37, 49.27], [5.62, 8.3, 47.87], [7.53, 7.91, 46.48], [6.23, 6.38, 43.58], [5.71, 8.3, 42.19], [7.62, 7.92, 40.8], [6.23, 6.38, 37.89], [5.71, 8.3, 36.5], [7.62, 7.92, 35.1], [6.37, 6.38, 32.24], [5.84, 8.37, 30.95], [7.7, 7.96, 29.39], [0.45, 7.52, 49.27], [8.87, 9.44, 47.87], [1.85, 9.06, 46.48], [0.55, 7.53, 43.58], [0.03, 9.45, 42.19], [1.94, 9.07, 40.8], [0.55, 7.53, 37.89], [0.03, 9.45, 36.5], [1.94, 9.07, 35.1], [0.62, 7.48, 32.2], [0.15, 9.4, 30.9], [1.99, 9.01, 29.43], [2.07, 1.78, 49.27], [1.56, 3.7, 47.87], [3.47, 3.31, 46.48], [2.17, 1.79, 43.58], [1.65, 3.71, 42.19], [3.56, 3.33, 40.8], [2.17, 1.79, 37.89], [1.65, 3.71, 36.5], [3.56, 3.33, 35.1], [2.23, 1.72, 32.0], [1.87, 3.71, 30.72], [3.8, 3.32, 29.45], [5.32, 2.92, 49.27], [4.81, 4.85, 47.87], [6.72, 4.46, 46.48], [5.42, 2.94, 43.58], [4.9, 4.86, 42.19], [6.81, 4.48, 40.8], [5.42, 2.94, 37.89], [4.9, 4.86, 36.5], [6.81, 4.48, 35.1], [5.63, 3.02, 32.25], [5.03, 4.9, 30.84], [6.89, 4.65, 29.2], [8.57, 4.07, 49.27], [8.05, 6.0, 47.87], [1.03, 5.61, 46.48], [8.66, 4.09, 43.58], [8.15, 6.0, 42.19], [1.12, 5.62, 40.8], [8.66, 4.09, 37.89], [8.15, 6.0, 36.5], [1.12, 5.62, 35.1], [8.82, 4.11, 32.07], [8.17, 6.02, 30.77], [1.48, 5.6, 29.12], [4.51, 12.11, 49.27], [3.99, 1.41, 47.87], [5.91, 1.02, 46.48], [4.61, 12.12, 43.58], [4.09, 1.41, 42.19], [6.0, 1.03, 40.8], [4.61, 12.12, 37.89], [4.09, 1.41, 36.5], [6.0, 1.03, 35.1], [4.54, 12.16, 32.15], [4.34, 1.64, 30.97], [6.04, 1.03, 29.35], [7.76, 0.63, 49.27], [7.24, 2.55, 47.87], [0.22, 2.17, 46.48], [7.85, 0.64, 43.58], [7.33, 2.56, 42.19], [0.31, 2.18, 40.8], [7.85, 0.64, 37.89], [7.33, 2.56, 36.5], [0.31, 2.18, 35.1], [7.92, 0.7, 32.1], [7.5, 2.7, 30.71], [0.36, 2.21, 29.22]], "largest_force_eV_per_A": 0.022}, "notes_on_the_results": {"warnings": ["The joined cell has next to no gap in r²SCAN, so the offsets depend on how the states there are filled."]}, "run_times": ["structure search with the learned potential PET-MAD and D3 (252 atoms): 361 s on 16 vCPUs (AMD EPYC).", "r²SCAN+rVV10 potentials and edges of a bulk crystal in our DFT code, 2 runs (3 atoms): 6 to 9 s each on 16 vCPUs (AMD EPYC, Intel Xeon).", "HSE06 band edges of a bulk crystal in our DFT code (3 atoms): 18 s on 16 vCPUs (AMD EPYC).", "HSE06 band edges of a bulk crystal in our DFT code (3 atoms): 12 s on 16 vCPUs (Intel Xeon).", "r²SCAN+rVV10 relaxation of a slab in our DFT code, 3 runs (120 to 252 atoms): 61 to 1,991 s each on 16 vCPUs (Intel Xeon).", "r²SCAN+rVV10 single point of a slab in our DFT code (252 atoms): 633 s on 60 vCPUs (Intel Xeon).", "r²SCAN+rVV10 single point of a slab in our DFT code, 2 runs (120 to 132 atoms): 104 to 185 s each on 16 vCPUs (AMD EPYC, Intel Xeon)."]}